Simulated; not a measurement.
{"film": "amorphous In–Ga–Zn oxide (In:Ga:Zn = 5:1:3)", "defect": "one H in an oxygen vacancy", "series": "Single H atoms in oxygen vacancies in amorphous In–Ga–Zn oxide (In:Ga:Zn = 5:1:3), from site to site", "method": "Plane-wave PAW DFT in our DFT code, at the one k-point (¼, ¼, ¼) and at the film's own fixed lattice. r²SCAN found the structures, with the middle of a smooth cutoff at 330 eV in the searches and then at 540 eV. HSE06, DD-PBE0 and HISS are single points at those structures, at 510 eV. DD-PBE0 has 1/ε∞ = 0.255 of exact exchange, by the film's calculated ε∞, and HISS is a double range-separated hybrid. An even number of electrons was relaxed without spin, and then tested for a lower magnetic state in r²SCAN, but in the hybrids only at saddles with a narrow gap. \"HSE06, relaxed\" is no single point, but has each structure converged again in HSE06. At each charge DFT relaxed starting structures about the site, and for a full shell that stayed there a learned potential proposed more. The lowest form at the site was taken, which needn't be the lowest in the cell. Where hops were searched, it then settled, step by step, into any lower minimum that it reaches with its electrons kept, either over less than 0.2 eV or, if that minimum is no hop away, by a way no higher than its lowest hop. Values are for the settled form unless they say otherwise. Only forms with the H on metal were searched, and a hydroxyl beside trapped electrons may lie lower. Further electrons count as the defect's if a metal within 4.2 Å of the H has a good share of them, so their trap may be a new bond beside it. Some starts at −1 moved metals or an O by 1 to 3 Å to make room for one, and how fast such a form arises is unknown. The learned potential followed up only the first round of those starts, and only where that gave a new or lower form. A hop moves an O or H by over 1.5 Å to another site, or changes what an H is bonded to. It keeps any trapped electrons at every minimum and saddle on its way, and in r²SCAN has a barrier back of at least 0.15 eV. Its barrier is r²SCAN's highest saddle over the start, with no zero-point energy or correction for images. Where it has several, those within 0.1 eV of that one were tested too, and some lower ones, as where its prefactor is large. Its rate adds the waiting time over any of them that lengthens the wait by a quarter or more in some method. An untested one may still be the slowest. A rate is along that one way, and counts no time in any minimum but the start. A hop's end may fall further. A single hop may be undone, so these aren't the activation energies of diffusion. Climbing-image nudged elastic bands (NEBs) ran towards the likeliest neighbouring minima. A saddle was sought at each hump, and any that converged was relaxed down both sides, until saddles, or NEBs with no hump, joined the two ends, or a few rounds had run. The lowest hops found are given, with each sort of end in turn. Rates are from harmonic transition-state theory with quantum modes and no thermal expansion, times Skodje and Truhlar's tunnelling factor for a parabolic barrier. A prefactor is one saddle's rate divided by exp(−barrier/kT), so it includes the zero-point energy, which the barrier leaves out. Every method's rate has r²SCAN's prefactor, in which any other mode within 15 cm⁻¹ of zero counts as 15. The modes are the whole cell's, at the lower cutoff. Structures and charges are r²SCAN's. In, Ga and Zn count as bonded to O within 2.65, 2.35 and 2.5 Å, and to H within 2.45, 2.2 and 2.25. A bond to O is broken or made if it passes that by 0.15 Å on both sides. Coordinates are in Å from the O, the vacant site, the H or the middle of two H.", "film's_making": "The film is modelled by 6 cubic, periodic and stoichiometric cells of 168 atoms, with no surface and no hydrogen of their own. A learned potential cooled each from a melt, at 10 K/ps from 1,900 to 700 K, at no pressure. 2 more of this film's cells were dropped for beginning to crystallise. r²SCAN relaxed the cells to zero pressure, though a cube keeps a shear stress of about 1 GPa, and aged them: it put a vacancy (neutral, and +2) or a proton at each O, or a hydride beside each metal atom, relaxed, undid that and relaxed again, and kept any form that was over 0.04 eV lower with no O–O or metal–metal bond. A wider search can still find lower ones. A sputtered or ALD film isn't made so, and its structure may differ.", "known_errors": "At 34 sites r²SCAN's search was repeated with twice the effort and another seed. Of their 50 lowest barriers, 37 stayed within 0.05 eV. The rest moved by a median of 24%, and three several-fold, mostly as the defect began in another form. At the full cutoff and with opposite finite differences, 12 hops' r²SCAN prefactors moved by 0.08 of a decade (root mean square; 20%), but the harmonic approximation itself wasn't tested. Converged again in cells eight times as large, in r²SCAN at the lower cutoff, 61 barriers moved by 0.10 eV (root mean square; 12% of their mean), and most where the defect rearranges the film widely. Nine more had saddles whose filled level lay over r²SCAN's conduction edge or within 0.3 eV of it, and at least four of those ionised. Even with their electrons kept at the defect, the nine fell by 25% on average (17% in HSE06 at those structures), and two by over 75%. At the same structures, 31 r²SCAN barriers differed in VASP by 0.05 eV (root mean square; 6%). Against the RPA at the same structures, 36 barriers of defects with H were on average 12% lower in r²SCAN, and 7 to 8% in HSE06 and DD-PBE0, while HISS's scattered by 12%. For 24 of bare vacancies, the root mean square difference was 5% in HSE06 and DD-PBE0, 10% in r²SCAN and 14% in HISS.", "lab_check": "We found no measured barrier or rate that is known to be this defect's, so these values are unchecked. Models of films' anneals and transistors' drift that were built on like calculations have missed their tests against measurements.", "cell": {"atoms": "In40 Ga8 Zn24 O96", "side_Å": 12.96, "film's_density_g/cm³": 6.31}, "site": "cell 3, site 105 (GaZn2), an O that was chosen at random, apart from its cell's others", "charges": [{"charge": "+1", "start": {"vacant_O_site_in_the_perfect_film": {"its_metals_(and_how_many_O_each_has)": "Ga at 1.84 Å (5 O), Zn at 1.94 Å (4 O), Zn at 1.95 Å (4 O)", "Bader_charge_e": -1.29, "electron's_potential_energy_over_the_mean_at_O_eV": 0.14}, "hydrogen_is": "H on metal", "hydrogen": [{"nearest_O_Å": 2.593, "its_metals": "Ga at 1.71 Å (4 O), Zn at 1.80 Å (3 O)", "Bader_charge_e": -0.47}]}, "search": "36 relaxations at neighbouring places, 26 NEBs and 28 saddles", "hops": [{"hop": "from H on metal to a hydroxyl", "saddles_on_the_way": 3, "H_moves_Å": [2.39], "film's_change": {"furthest_move": "O by 0.98 Å", "move_over_0.5_Å": "1 O and 2 Zn", "bonds_broken": "2 In–O and 2 Zn–O", "bonds_made": "1 In–O and 2 Zn–O"}, "saddle": {"its_unstable_mode_moves_most": "H", "hydrogen": [{"nearest_O_Å": 1.453, "its_metals": "Ga at 1.83 Å (4 O), Zn at 1.95 Å (3 O), Zn at 2.24 Å (4 O)", "Bader_charge_e": -0.12}], "atoms_within_3.5_Å_of_the_moving_H_xyz": "H 0.00 0.00 0.00; O -0.06 -1.37 0.48; Ga 0.07 1.42 1.16; Zn 0.29 1.05 -1.62; Zn -1.89 -1.17 -0.24; Zn 2.12 -1.04 0.20; O 1.76 0.41 1.71; O -2.73 0.21 -1.39; O 1.78 -2.06 -1.45; O -0.90 1.02 2.79; O -1.54 2.66 0.78; O -0.08 0.05 -3.25; O 1.89 2.25 -1.41; In 0.22 -3.26 -0.61; O -0.81 2.69 -1.81; Zn -2.48 2.14 -0.87; O 1.17 2.99 1.18", "imaginary_wavenumber_cm⁻¹": 1240}, "end": {"hydrogen_is": "a hydroxyl", "hydrogen": [{"nearest_O_Å": 0.97, "next_O_Å": 2.04, "between_those_O_Å": 2.98, "nearest_O's_metals": "Zn at 2.18 Å (4 O), In at 2.26 Å (5 O)", "Bader_charge_e": 0.56}], "trapped_electrons": {"of_the_highest_filled_level": "Ga with 4 O has 19% (and gains 0.68 e), Zn with 3 O has 14% (and gains 0.32 e), Zn with 4 O has 7% (and gains 0.12 e)", "closest_of_those_metals": "Ga–Zn at 2.61 Å, against 3.09 in the perfect film"}}, "end_over_the_start_eV": {"r²SCAN": -0.43, "HSE06": -0.47, "DD-PBE0": -0.46, "HISS": -0.27, "HSE06, relaxed": -0.46}, "barrier_eV": {"r²SCAN": 1.06, "HSE06": 1.14, "DD-PBE0": 1.16, "HISS": 1.44, "HSE06, relaxed": 1.15}, "barrier's_range_across_methods": {"eV": 0.37, "percent_of_their_mean": 31}, "zero-point_change_eV": -0.11, "rates": {"100 °C": {"prefactor_THz": 490.0, "log10_of_the_rate_per_second": {"r²SCAN": 0.3, "HSE06": -0.7, "DD-PBE0": -1.0, "HISS": -4.7, "HSE06, relaxed": -0.9}, "range_in_decades": 5.0, "H's_rate_over_D's": 3.6}, "250 °C": {"prefactor_THz": 150.0, "log10_of_the_rate_per_second": {"r²SCAN": 3.9, "HSE06": 3.2, "DD-PBE0": 3.0, "HISS": 0.3, "HSE06, relaxed": 3.1}, "range_in_decades": 3.6, "H's_rate_over_D's": 2.1}, "400 °C": {"prefactor_THz": 92.0, "log10_of_the_rate_per_second": {"r²SCAN": 6.0, "HSE06": 5.4, "DD-PBE0": 5.3, "HISS": 3.2, "HSE06, relaxed": 5.3}, "range_in_decades": 2.8, "H's_rate_over_D's": 1.8}}}, {"hop": "from H on metal to a hydroxyl", "saddles_on_the_way": 1, "H_moves_Å": [2.11], "film's_change": {"furthest_move": "Zn by 0.63 Å", "move_over_0.5_Å": "2 Zn", "bonds_broken": "1 Zn–O", "bonds_made": "1 Zn–O"}, "saddle": {"its_unstable_mode_moves_most": "H", "hydrogen": [{"nearest_O_Å": 1.459, "its_metals": "Zn at 1.86 Å (3 O), Zn at 1.96 Å (3 O)", "Bader_charge_e": -0.02}], "atoms_within_3.5_Å_of_the_moving_H_xyz": "H 0.00 0.00 0.00; O 0.94 -1.01 -0.46; Zn -0.08 1.60 -0.93; Zn -1.91 -0.11 0.46; Zn 2.51 -0.70 0.64; O -1.86 -2.03 -0.02; O -0.40 0.71 -2.64; O 1.35 0.93 2.23; In 0.01 -2.75 0.33; Ga -0.19 2.03 2.02; In 1.13 -0.79 -2.70; O 1.57 2.77 -0.66; O -3.03 0.96 -0.79; O -0.95 -1.72 2.81", "imaginary_wavenumber_cm⁻¹": 1282}, "end": {"hydrogen_is": "a hydroxyl", "hydrogen": [{"nearest_O_Å": 0.977, "next_O_Å": 2.35, "between_those_O_Å": 2.82, "nearest_O's_metals": "Zn at 1.98 Å (4 O), In at 2.28 Å (5 O), In at 2.39 Å (5 O)", "Bader_charge_e": 0.54}], "trapped_electrons": {"of_the_highest_filled_level": "Ga with 4 O has 16% (and gains 0.61 e), Zn with 3 O has 11% (and gains 0.28 e), Zn with 3 O has 11% (and gains 0.30 e)", "closest_of_those_metals": "Ga–Zn at 2.68 Å, against 3.09 in the perfect film"}}, "end_over_the_start_eV": {"r²SCAN": 0.36, "HSE06": 0.39, "DD-PBE0": 0.4, "HISS": 0.69, "HSE06, relaxed": 0.38}, "barrier_eV": {"r²SCAN": 1.39, "HSE06": 1.56, "DD-PBE0": 1.59, "HISS": 1.96, "HSE06, relaxed": 1.56}, "barrier's_range_across_methods": {"eV": 0.57, "percent_of_their_mean": 35}, "zero-point_change_eV": -0.14, "rates": {"100 °C": {"prefactor_THz": 4400.0, "log10_of_the_rate_per_second": {"r²SCAN": -3.2, "HSE06": -5.5, "DD-PBE0": -5.8, "HISS": -10.8, "HSE06, relaxed": -5.5}, "range_in_decades": 7.6, "H's_rate_over_D's": 4.1}, "250 °C": {"prefactor_THz": 1100.0, "log10_of_the_rate_per_second": {"r²SCAN": 1.6, "HSE06": 0.0, "DD-PBE0": -0.3, "HISS": -3.9, "HSE06, relaxed": 0.0}, "range_in_decades": 5.4, "H's_rate_over_D's": 2.2}, "400 °C": {"prefactor_THz": 630.0, "log10_of_the_rate_per_second": {"r²SCAN": 4.4, "HSE06": 3.1, "DD-PBE0": 2.9, "HISS": 0.1, "HSE06, relaxed": 3.1}, "range_in_decades": 4.2, "H's_rate_over_D's": 1.8}}}, {"hop": "from H on metal to a hydroxyl", "saddles_on_the_way": 1, "H_moves_Å": [2.48], "film's_change": {"furthest_move": "O by 1.15 Å", "move_over_0.5_Å": "2 O and 1 Zn", "bonds_broken": "2 In–O"}, "saddle": {"its_unstable_mode_moves_most": "H", "hydrogen": [{"nearest_O_Å": 1.434, "next_O_Å": 2.78, "between_those_O_Å": 3.18, "nearest_O's_metals": "Zn at 2.07 Å (4 O), In at 2.12 Å (5 O), In at 2.22 Å (6 O)", "its_metals": "Ga at 1.70 Å (3 O)", "Bader_charge_e": -0.03}], "atoms_within_3.5_Å_of_the_moving_H_xyz": "H 0.00 0.00 0.00; O 1.24 -0.01 0.73; Ga -0.70 1.49 0.46; Zn -2.16 -0.74 -0.78; Zn 2.21 -1.29 -0.58; O -1.39 1.04 2.18; Zn -0.02 1.13 -2.70; O 0.65 2.79 0.64; In 2.44 1.76 0.12; O -1.18 -2.39 1.48; O 1.23 -2.16 -1.99; Zn -2.26 -0.77 2.12; In 1.96 -1.02 2.44; O 1.44 2.17 -2.03; O 3.18 0.29 -1.16; O -2.12 2.70 0.12", "imaginary_wavenumber_cm⁻¹": 1338}, "end": {"hydrogen_is": "a hydroxyl", "hydrogen": [{"nearest_O_Å": 1.03, "next_O_Å": 1.57, "between_those_O_Å": 2.6, "nearest_O's_metals": "Zn at 2.11 Å (4 O), Ga at 2.16 Å (4 O), In at 2.18 Å (5 O)", "Bader_charge_e": 0.62}], "trapped_electrons": {"of_the_highest_filled_level": "Ga with 4 O has 15% (and gains 0.61 e), Zn with 3 O has 13% (and gains 0.32 e), Zn with 3 O has 12% (and gains 0.27 e)", "closest_of_those_metals": "Ga–Zn at 2.64 Å, against 3.09 in the perfect film"}}, "end_over_the_start_eV": {"r²SCAN": 0.13, "HSE06": 0.06, "DD-PBE0": 0.07, "HISS": 0.27, "HSE06, relaxed": 0.05}, "barrier_eV": {"r²SCAN": 1.56, "HSE06": 1.57, "DD-PBE0": 1.58, "HISS": 1.75, "HSE06, relaxed": 1.57}, "barrier's_range_across_methods": {"eV": 0.19, "percent_of_their_mean": 12}, "zero-point_change_eV": -0.06, "rates": {"100 °C": {"prefactor_THz": 980.0, "log10_of_the_rate_per_second": {"r²SCAN": -6.0, "HSE06": -6.2, "DD-PBE0": -6.4, "HISS": -8.6, "HSE06, relaxed": -6.3}, "range_in_decades": 2.6, "H's_rate_over_D's": 4.1}, "250 °C": {"prefactor_THz": 320.0, "log10_of_the_rate_per_second": {"r²SCAN": -0.5, "HSE06": -0.6, "DD-PBE0": -0.7, "HISS": -2.3, "HSE06, relaxed": -0.7}, "range_in_decades": 1.8, "H's_rate_over_D's": 2.1}, "400 °C": {"prefactor_THz": 220.0, "log10_of_the_rate_per_second": {"r²SCAN": 2.7, "HSE06": 2.6, "DD-PBE0": 2.5, "HISS": 1.3, "HSE06, relaxed": 2.6}, "range_in_decades": 1.4, "H's_rate_over_D's": 1.8}}}]}], "note_on_the_runs": "A run of rough relaxations has up to four, with the time of all and the steps of the longest.", "run_times": ["rough r²SCAN relaxations of a search, in our DFT code, 9 runs (168 atoms): 294 to 790 s each on 8 vCPUs (AMD EPYC).", "rough r²SCAN bands, with their saddles and descents, in our DFT code, 26 runs (168 atoms): 133 to 1,295 s each on 8 vCPUs (AMD EPYC, Intel Xeon).", "r²SCAN saddle search and single point, in our DFT code, 3 runs (168 atoms): 197 to 454 s each on 8 vCPUs (AMD EPYC, Intel Xeon).", "single points in HSE06, DD-PBE0, HISS, with the search for lower states, in our DFT code, 6 runs (168 atoms): 38 to 92 s each on one H200.", "HSE06 saddle search and single point, in our DFT code, 3 runs (168 atoms): 26 to 30 s each on one H200.", "r²SCAN relaxation and single point, in our DFT code, 3 runs (168 atoms): 159 to 164 s each on 8 vCPUs (AMD EPYC).", "HSE06 relaxation and single point, in our DFT code, 3 runs (168 atoms): 21 to 34 s each on one H200.", "the whole cell's rough r²SCAN force constants, by finite differences, in our DFT code, 4 runs (168 atoms): 154 to 163 s each on one H200."]}